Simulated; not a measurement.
{"formula": "AuSbS2", "space_group": "C2/c", "property": "band gap", "method": {"name": "HSE06, without phonons or spin–orbit coupling, but for the values that name the coupling", "program": "dft", "known_error": "In our tests on 150 semiconductors to which it gave 1 to 4 eV, HSE06 missed the measured gap by 0.3 eV on average, and was up to about 1 eV too narrow in ionic ones."}, "notes": ["The change that spin–orbit coupling makes to the gap is from HSE06 made self-consistent with it.", "In our tests on 16 gaps under 4 eV, HSE06 with the coupling was 0.2 eV narrower than measured on average, and it can be 1 eV narrower in an ionic crystal.", "Coordinates of k are in the reciprocal axes of the conventional cell."], "caution": "The crystal's structure or ground state is in some doubt; see the notes after the results.", "structure": {"cell": {"a": 14.367, "b": 4.548, "c": 12.258, "beta": 89.97}, "sites": [["Au", "4a", 0, 0, 0], ["Au", "4e", 0, 0.3576, 0.25], ["Sb", "8f", 0.2215, 0.0035, 0.8714], ["S", "8f", 0.0882, 0.3451, 0.4076], ["S", "8f", 0.1641, 0.1248, 0.689]], "relaxed_in": "r²SCAN+rVV10", "starting_structure": "a guess, made by putting other elements into another crystal's structure, and relaxing or resizing it with learned potentials"}, "values": {"band_gap_eV": 1.72, "gap_type": "direct", "valence_top_at": "zone-boundary point k = (1, 0, 0)", "conduction_bottom_at": "zone-boundary point k = (1, 0, 0)", "least_direct_gap_eV": 1.72, "band_gap_with_spin_orbit_eV": 1.65, "least_direct_gap_with_spin_orbit_eV": 1.65}, "ground_state": {"method": "r²SCAN+rVV10", "program": "dft", "energy_above_hull_meV_per_atom": 45, "band_gap_eV": 1.2, "band_gap_with_spin_orbit_eV": 1.12, "magnetic_order": "none"}, "notes_on_the_results": {"notes": ["The remaining notes are on the crystal's structure and ground state.", "Learned potentials relaxed some other structures of this formula and put them higher, and DFT didn't calculate them, so one may still be lower."]}, "run_times": {"this_property": ["HSE06 single point with band energies (16 atoms, 48 k-points, bands at 1 k-point): 43 s on 32 vCPUs (Intel Xeon).", "HSE06 single point with band energies (16 atoms, 15 k-points, bands at 1 k-point): 11 s on 16 vCPUs (AMD EPYC).", "HSE06+SOC single point with band energies (16 atoms, 15 k-points, bands at 1 k-point): 95 s on 32 vCPUs (Intel Xeon).", "Together these used 77 vCPU-minutes."]}}